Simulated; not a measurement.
{"reaction": "Nb((CH3)3CN)(N(CH3)2)3 + H2O2 → Nb((CH3)3CN)(N(CH3)2)2(OOH) + HN(CH3)2", "what": "Protolysis in the gas: the OOH of H2O2 takes the place of N(CH3)2 on Nb, and that leaves with its H.", "abbreviations": {"(CH3)3CN": "tert-butylimido, bound by N"}, "about": "One reaction of two uncharged molecules in the gas. The first is a precursor for atomic layer or chemical vapour deposition, a fragment of one or the product of its earlier exchanges, and the other a co-reactant, etchant, by-product or radical that it may meet. Such reactions run where doses overlap, and are only analogues of those on a surface. The reaction was listed by rule, so the same pair may react faster in another way, and its molecules may never have been made. Each is taken as a monomer, though some, such as BH3 and many of Al's, dimerise. Formulas show which atoms are joined, and no multiple bonds.", "method": {"program": "PySCF 2.15.1, in Gaussian basis sets with density fitting. Elements beyond Kr have scalar-relativistic core potentials, and lighter ones no relativity.", "search": "The learned potential OrbMol-v2 searched each molecule's shapes, conformers and spins. It sought the path from random guesses with the bonds half made, and by drawing the free molecules together, and followed each saddle down on both sides. Isomers of one complex are taken to interconvert freely.", "structures": "The lowest few forms of each molecule and the lowest path's saddles were relaxed in ωB97X-D3(BJ), in def2-TZVP with def2-SVP on C and H. So were that path's intermediates, and the reactants' complex and the deepest one where the potential binds them by over 34 kJ/mol, in one whole spin. That functional also gave the harmonic vibrations (by finite differences), the dipoles, the Mayer bond orders and the Hirshfeld charges, whose free atoms are spherical, spin-restricted Hartree–Fock ones.", "energies": "Single points on those structures in def2-TZVPD, with no counterpoise correction. ωB97M-V is the main method, and each molecule has the spin that is lowest in it. Open shells are unrestricted, and so is a singlet saddle, pair's complex or molecule with a partly filled d shell, where ωB97X-D3(BJ) finds that lower. Those states were tested for stability only in that functional, from which the others start. The d⁰ molecules of Cr, Ru and Os were tested too, unless a doubt says otherwise, but are taken as open shells only where all four functionals prefer that by 8 kJ/mol or more, since exact exchange favours it. Other singlet molecules are restricted and untested. r²SCAN has no exact exchange, and usually puts barriers too low. Spin–orbit coupling is left out, but for the levels of free O, OH and halogen atoms, which are from separate first-order PBE0 runs in our DFT code.", "thermal_terms": "Ideal gases at 1 bar, of rigid rotors with unscaled harmonic vibrations, each in one conformer. The entropy of modes under about 100 cm⁻¹ is damped by Grimme's formula. All the methods share these terms.", "rates": "Transition-state theory from the free reactants over each saddle, with Eckart's tunnelling. That is in series with their meeting, as hard spheres 5 Å across, and with the products' parting, by detailed balance with such a meeting (or for a single product, with its falling apart at kT/h). They're forward rates, in the limit of high pressure, with any complex in a steady state. An error of 10 kJ/mol changes one eightfold at 300 °C. The shared entropies' error can be tenfold too, and isn't in the spread."}, "known_errors": ["Against measurements on small molecules, ωB97M-V missed three of our five marks. Its reaction enthalpies are off by 7 kJ/mol on average (8%) in 27 cases with no transition metal, which passed, and by 20 (24%) in 14 with one, which missed. Its 16 rates of abstraction are off threefold on average, which passed. Its 12 other rates are off twentyfold, and their changes between like cases by 106%, which missed. The worst are its only two of transition metals: Ti(NMe2)4 with NH3 is ten million times too slow, for no known reason, and Fe(CO)4 with H2, which changes spin, 20,000 times too fast. Its 20 activation energies are off by 7 kJ/mol (42%), which missed. In that order CCSD(T), which lacks that Ti case, is off by 6%, 16%, elevenfold, eightfold and 21%. Four more cases have no calculated rate. Nearly all the rates are of silanes and germanes, and none is of Mo, W, Ru, Rh or Ir, nor of an exchange between centres, a silylation, an addition to an oxo or a transfer of O.", "In 47 random cases with a rate, most of them small, a separate search from other random starts gave one over ten times higher in 1 (2%), by 300,000 times, and over ten times lower in 2.", "DFT refines only the potential's lowest saddle for a stage, unless that fails. "], "molecules": {"Nb((CH3)3CN)(N(CH3)2)3": {"spin": "singlet", "reacting_bonds": ["Nb–N 2.00 Å, order 0.85"], "charges_e": ["Nb +0.78"], "dipole_D": 0.88, "symmetry_number": 3}, "H2O2": {"spin": "singlet", "reacting_bonds": ["H–O 0.97 Å, order 0.98"], "dipole_D": 1.85, "symmetry_number": 2}, "Nb((CH3)3CN)(N(CH3)2)2(OOH)": {"spin": "singlet", "reacting_bonds": ["Nb–O 2.00 Å, order 0.72; summed over that group's 2 donor atoms, 0.98"], "charges_e": ["Nb +0.78"], "dipole_D": 2.11, "symmetry_number": 1}, "HN(CH3)2": {"spin": "singlet", "reacting_bonds": ["H–N 1.01 Å, order 0.98"], "dipole_D": 1.07, "symmetry_number": 1}}, "reaction_enthalpy_at_298_K_kJ_mol": {"ωB97M-V": -68.3, "PW6B95-D3(BJ)": -67.6, "PBE0-D3(BJ)": -61.9, "r²SCAN-D4": -74.4, "range": "12.5 kJ/mol, 18% of their mean size", "signs": "agree"}, "of_which_zero_point_kJ_mol": 5.6, "reaction_entropy_at_298_K_J_mol_K": 9.6, "ωB97M-V_reaction_free_energy_at_1_bar_kJ_mol": {"100 °C": -72.1, "200 °C": -73.5, "300 °C": -74.8, "400 °C": -76.2}, "paths": [{"whole_spin": "singlet", "tries": 224, "path": "The lowest found. A lower one may exist.", "stages": [{"saddle_between": "the reactants' complex and the products' complex, by descents on the potential, whose saddle is like this one", "imaginary_mode_cm-1": "510i", "enthalpy_over_the_free_reactants_at_298_K_kJ_mol": {"ωB97M-V": -38.1, "PW6B95-D3(BJ)": -29.5, "PBE0-D3(BJ)": -37.3, "r²SCAN-D4": -48.4, "range": "18.9 kJ/mol, 49% of their mean size", "signs": "agree"}, "of_which_zero_point_kJ_mol": 1.3, "entropy_at_298_K_J_mol_K": -183.2, "parting": ["Nb–N 2.17 Å, order 0.61", "H–O 1.26 Å, order 0.50"], "forming": ["Nb–O 2.42 Å, order 0.29; summed over that group's 2 donor atoms, 0.36", "H–N 1.23 Å, order 0.51"], "charge_on_the_first_reactants_atoms_e": 0.17, "structure_Å": "Nb 0.00 0.00 0.00; C -1.65 2.78 -2.36; H -2.43 3.39 -2.84; H -0.90 3.46 -1.93; H -1.16 2.18 -3.14; C -2.25 1.87 -1.28; C -3.30 0.95 -1.90; H -4.13 1.53 -2.33; H -2.86 0.35 -2.71; H -3.71 0.26 -1.15; C -2.88 2.73 -0.17; H -2.12 3.37 0.30; H -3.32 2.09 0.61; H -3.68 3.37 -0.58; N -1.20 1.07 -0.69; C 0.55 -0.56 -2.99; H 1.35 0.17 -2.82; H -0.34 -0.01 -3.35; H 0.87 -1.26 -3.78; N 0.25 -1.27 -1.75; C -0.84 -2.23 -1.91; H -0.59 -2.99 -2.68; H -1.02 -2.76 -0.96; H -1.77 -1.73 -2.21; C 1.50 2.68 0.10; H 1.66 3.23 1.05; H 0.54 3.01 -0.32; H 2.31 2.98 -0.59; N 1.50 1.25 0.32; C 2.76 0.83 0.94; H 2.79 -0.26 1.08; H 2.89 1.31 1.92; H 3.61 1.11 0.30; C -0.26 -1.00 2.85; H -0.49 -0.27 3.65; H 0.83 -0.99 2.70; H -0.55 -2.00 3.23; N -0.97 -0.67 1.62; C -2.39 -0.54 1.87; H -2.62 0.28 2.58; H -2.81 -1.48 2.29; H -2.93 -0.34 0.93; O 1.40 -1.88 0.60; H 0.94 -2.67 0.91; O 2.13 -2.34 -0.56; H 1.25 -1.87 -1.34"}], "lowest_complexes_found": [{"what": "the products' complex", "enthalpy_over_the_free_reactants_at_298_K_kJ_mol": {"ωB97M-V": -127.2, "PW6B95-D3(BJ)": -121.8, "PBE0-D3(BJ)": -124.7, "r²SCAN-D4": -138.1, "range": "16.3 kJ/mol, 13% of their mean size", "signs": "agree"}, "entropy_at_298_K_J_mol_K": -162.5, "parting": ["Nb–N 3.77 Å, order 0.03", "H–O 3.20 Å, order 0.00"], "forming": ["Nb–O 1.98 Å, order 0.78; summed over that group's 2 donor atoms, 1.12", "H–N 1.02 Å, order 0.95"], "other_bonds_between_the_two": ["N–H 1.66 Å, order 0.15"], "charge_on_the_first_reactants_atoms_e": 0.2}, {"what": "the reactants' complex", "enthalpy_over_the_free_reactants_at_298_K_kJ_mol": {"ωB97M-V": -35.7, "PW6B95-D3(BJ)": -31.5, "PBE0-D3(BJ)": -35.8, "r²SCAN-D4": -39.1, "range": "7.6 kJ/mol, 21% of their mean size", "signs": "agree"}, "entropy_at_298_K_J_mol_K": -154.2, "parting": ["Nb–N 2.03 Å, order 0.74", "H–O 0.98 Å, order 0.93"], "forming": ["Nb–O 3.41 Å, order 0.11; summed over that group's 2 donor atoms, 0.16", "H–N 1.94 Å, order 0.04"], "charge_on_the_first_reactants_atoms_e": 0.12}]}], "rates": {"°C": [100, 200, 300, 400], "log10_rate_constant_cm3_per_molecule_and_s": {"ωB97M-V": [-10.7, -11.6, -12.1, -12.5], "PW6B95-D3(BJ)": [-11.9, -12.5, -12.9, -13.2], "PBE0-D3(BJ)": [-10.8, -11.7, -12.2, -12.6], "r²SCAN-D4": [-9.6, -10.5, -11.2, -11.7], "range": [2.3, 2.0, 1.7, 1.5]}, "ωB97M-V_log10_chance_per_collision": [-1.3, -2.2, -2.8, -3.2], "ωB97M-V_limited_at_300_°C_by": "a saddle", "ωB97M-V_tunnelling_factor_at_the_highest_saddle": [1.0, 1.0, 1.0, 1.0]}, "doubts": ["Some of these results are doubtful; see the notes after them."], "notes_on_the_results": {"doubts": ["On the potential the singlet saddle's descent towards the products stops in a strained form, about 37 kJ/mol over them. The way between the two wasn't sought, so the barrier may be higher.", "Its highest saddle lies below the free reactants in electronic energy, where transition-state theory overstates the rate. No barrier was sought on the way into the complex before it."]}, "run_times": ["search over shapes, conformers and spins, with the learned potential OrbMol-v2, 2 runs (36 to 42 atoms): 182 to 233 s each on 16 vCPUs (AMD EPYC).", "ωB97X-D3(BJ) relaxations and vibrations, and single points in four functionals, in PySCF (42 atoms): 8,097 s on 32 vCPUs (AMD EPYC).", "search over shapes, conformers and spins, with the learned potential OrbMol-v2, 2 runs (4 to 10 atoms): 14 to 25 s each on 4 vCPUs (AMD EPYC).", "ωB97X-D3(BJ) relaxations and vibrations, and single points in four functionals, in PySCF, 2 runs (4 to 10 atoms): 23 to 95 s each on 4 vCPUs (AMD EPYC).", "ωB97X-D3(BJ) relaxations and vibrations, and single points in four functionals, in PySCF (36 atoms): 6,019 s on 16 vCPUs (AMD EPYC).", "search for a reaction's path, with the learned potential OrbMol-v2 (46 atoms): 3,676 s on 16 vCPUs (AMD EPYC).", "ωB97X-D3(BJ) saddle search and vibrations, and single points in four functionals, in PySCF (46 atoms): 18,471 s on 32 vCPUs (AMD EPYC).", "ωB97X-D3(BJ) relaxation of a complex, its vibrations, and single points in four functionals, in PySCF, 2 runs (46 atoms): 11,373 to 20,119 s each on 32 vCPUs (AMD EPYC, Intel Xeon).", "search for a reaction's path, with the learned potential OrbMol-v2 (46 atoms): 3,902 s on 32 vCPUs (AMD EPYC)."]}